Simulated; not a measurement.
{"reaction": "SiH(N(CH3)2)3 + Al(CH3)3 → Si(CH3)(N(CH3)2)3 + AlH(CH3)2", "what": "Exchange of ligands in the gas: H on Si changes places with CH3 on the Al of Al(CH3)3.", "about": "One reaction of two uncharged molecules in the gas. The first is a precursor for atomic layer or chemical vapour deposition, a fragment of one or the product of its earlier exchanges, and the other a co-reactant, etchant, by-product or radical that it may meet. Such reactions run where doses overlap, and are only analogues of those on a surface. The reaction was listed by rule, so the same pair may react faster in another way, and its molecules may never have been made. Each is taken as a monomer, though some, such as BH3 and many of Al's, dimerise. Formulas show which atoms are joined, and no multiple bonds.", "method": {"program": "PySCF 2.15.1, in Gaussian basis sets with density fitting. Elements beyond Kr have scalar-relativistic core potentials, and lighter ones no relativity.", "search": "The learned potential OrbMol-v2 searched each molecule's shapes, conformers and spins. It sought the path from random guesses with the bonds half made, and by drawing the free molecules together, and followed each saddle down on both sides. Isomers of one complex are taken to interconvert freely.", "structures": "The lowest few forms of each molecule and the lowest path's saddles were relaxed in ωB97X-D3(BJ), in def2-TZVP with def2-SVP on C and H. So were that path's intermediates, and the reactants' complex and the deepest one where the potential binds them by over 34 kJ/mol, in one whole spin. That functional also gave the harmonic vibrations (by finite differences), the dipoles, the Mayer bond orders and the Hirshfeld charges, whose free atoms are spherical, spin-restricted Hartree–Fock ones.", "energies": "Single points on those structures in def2-TZVPD, with no counterpoise correction. ωB97M-V is the main method, and each molecule has the spin that is lowest in it. Open shells are unrestricted, and so is a singlet saddle, pair's complex or molecule with a partly filled d shell, where ωB97X-D3(BJ) finds that lower. Those states were tested for stability only in that functional, from which the others start. The d⁰ molecules of Cr, Ru and Os were tested too, unless a doubt says otherwise, but are taken as open shells only where all four functionals prefer that by 8 kJ/mol or more, since exact exchange favours it. Other singlet molecules are restricted and untested. r²SCAN has no exact exchange, and usually puts barriers too low. Spin–orbit coupling is left out, but for the levels of free O, OH and halogen atoms, which are from separate first-order PBE0 runs in our DFT code.", "thermal_terms": "Ideal gases at 1 bar, of rigid rotors with unscaled harmonic vibrations, each in one conformer. The entropy of modes under about 100 cm⁻¹ is damped by Grimme's formula. All the methods share these terms."}, "known_errors": ["Against measurements on small molecules, ωB97M-V missed three of our five marks. Its reaction enthalpies are off by 7 kJ/mol on average (8%) in 27 cases with no transition metal, which passed, and by 20 (24%) in 14 with one, which missed. Its 16 rates of abstraction are off threefold on average, which passed. Its 12 other rates are off twentyfold, and their changes between like cases by 106%, which missed. The worst are its only two of transition metals: Ti(NMe2)4 with NH3 is ten million times too slow, for no known reason, and Fe(CO)4 with H2, which changes spin, 20,000 times too fast. Its 20 activation energies are off by 7 kJ/mol (42%), which missed. In that order CCSD(T), which lacks that Ti case, is off by 6%, 16%, elevenfold, eightfold and 21%. Four more cases have no calculated rate. Nearly all the rates are of silanes and germanes, and none is of Mo, W, Ru, Rh or Ir, nor of an exchange between centres, a silylation, an addition to an oxo or a transfer of O.", "In 47 random cases with a rate, most of them small, a separate search from other random starts gave one over ten times higher in 1 (2%), by 300,000 times, and over ten times lower in 2.", "DFT refines only the potential's lowest saddle for a stage, unless that fails. "], "molecules": {"SiH(N(CH3)2)3": {"spin": "singlet", "reacting_bonds": ["Si–H 1.49 Å, order 0.97"], "charges_e": ["Si +0.41"], "dipole_D": 1.03, "symmetry_number": 3}, "Al(CH3)3": {"spin": "singlet", "reacting_bonds": ["Al–C 1.96 Å, order 1.05"], "dipole_D": 0.01, "symmetry_number": 6}, "Si(CH3)(N(CH3)2)3": {"spin": "singlet", "reacting_bonds": ["Si–C 1.87 Å, order 1.18"], "charges_e": ["Si +0.45"], "dipole_D": 0.4, "symmetry_number": 3}, "AlH(CH3)2": {"spin": "singlet", "reacting_bonds": ["Al–H 1.59 Å, order 0.94"], "charges_e": ["Al +0.55"], "dipole_D": 0.75, "symmetry_number": 2}}, "reaction_enthalpy_at_298_K_kJ_mol": {"ωB97M-V": -3.7, "PW6B95-D3(BJ)": -1.3, "PBE0-D3(BJ)": -1.5, "r²SCAN-D4": -0.2, "range": "3.5 kJ/mol, of values near zero", "signs": "too near zero to tell"}, "of_which_zero_point_kJ_mol": -1.0, "reaction_entropy_at_298_K_J_mol_K": -3.3, "ωB97M-V_reaction_free_energy_at_1_bar_kJ_mol": {"100 °C": -2.8, "200 °C": -2.9, "300 °C": -3.1, "400 °C": -3.4}, "paths": [{"whole_spin": "singlet", "tries": 224, "path": "The lowest found, which DFT didn't confirm whole, so it has no rate. A lower one may exist.", "stages": [{"no_saddle_in_DFT": "The potential has one between the reactants' complex and the products' complex. DFT converged no saddle from it.", "electronic_energy_of_the_potentials_saddle_over_the_free_reactants_kJ_mol": {"ωB97M-V": 40.7, "PW6B95-D3(BJ)": 29.8, "PBE0-D3(BJ)": 37.1, "r²SCAN-D4": 39.4, "range": "10.9 kJ/mol, 30% of their mean size", "signs": "agree"}}], "lowest_complexes_found": [{"what": "the products' complex", "enthalpy_over_the_free_reactants_at_298_K_kJ_mol": {"ωB97M-V": -99.2, "PW6B95-D3(BJ)": -98.3, "PBE0-D3(BJ)": -93.9, "r²SCAN-D4": -93.5, "range": "5.7 kJ/mol, 6% of their mean size", "signs": "agree"}, "entropy_at_298_K_J_mol_K": -217.4, "parting": ["Si–H 3.33 Å, order 0.03", "Al–C 3.45 Å, order 0.02"], "forming": ["Si–C 1.86 Å, order 1.25", "Al–H 1.61 Å, order 0.89"], "other_bonds_between_the_two": ["N–Al 2.08 Å, order 0.45"], "charge_on_the_first_reactants_atoms_e": 0.19}, {"what": "the reactants' complex", "enthalpy_over_the_free_reactants_at_298_K_kJ_mol": {"ωB97M-V": -83.7, "PW6B95-D3(BJ)": -85.0, "PBE0-D3(BJ)": -78.3, "r²SCAN-D4": -79.6, "range": "6.7 kJ/mol, 8% of their mean size", "signs": "agree"}, "entropy_at_298_K_J_mol_K": -213.2, "parting": ["Si–H 1.48 Å, order 1.00", "Al–C 1.98 Å, order 1.02"], "forming": ["Si–C 3.33 Å, order 0.07", "Al–H 3.40 Å, order 0.00"], "other_bonds_between_the_two": ["N–Al 2.10 Å, order 0.41"], "charge_on_the_first_reactants_atoms_e": 0.32}]}], "run_times": ["search over shapes, conformers and spins, with the learned potential OrbMol-v2, 2 runs (29 to 32 atoms): 83 to 162 s each on 16 vCPUs (AMD EPYC).", "ωB97X-D3(BJ) relaxations and vibrations, and single points in four functionals, in PySCF, 2 runs (29 to 32 atoms): 1,733 to 2,403 s each on 16 vCPUs (AMD EPYC).", "search over shapes, conformers and spins, with the learned potential OrbMol-v2, 2 runs (10 to 13 atoms): 15 to 26 s each on 4 vCPUs (AMD EPYC).", "ωB97X-D3(BJ) relaxations and vibrations, and single points in four functionals, in PySCF, 2 runs (10 to 13 atoms): 106 to 320 s each on 4 vCPUs (AMD EPYC).", "search for a reaction's path, with the learned potential OrbMol-v2, 2 runs (42 atoms): 2,686 to 5,688 s each on 16 vCPUs (AMD EPYC).", "ωB97X-D3(BJ) saddle search and vibrations, and single points in four functionals, in PySCF (42 atoms): 10,243 s on 32 vCPUs (AMD EPYC).", "ωB97X-D3(BJ) relaxation of a complex, its vibrations, and single points in four functionals, in PySCF, 2 runs (42 atoms): 3,995 to 4,226 s each on 32 vCPUs (AMD EPYC)."]}